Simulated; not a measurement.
{"what": "One Ar atom of 25 eV hits bare Ge(100), with buckled dimers (p(2×2)), along the normal, as an ion from a plasma would", "aimed_at": "point 2 of an evenly scattered sequence", "series": "Other records change one of the energy, the projectile, the angle, the aim and the surface.", "method": "Born–Oppenheimer dynamics on r²SCAN forces from plane-wave PAW DFT in VASP, at a cutoff of 400 eV, with the PAW files Ge_d, H_GW and Ar_GW, the Γ point, Gaussian smearing of 0.08 eV and no dipole correction. Our script moved the atoms by velocity Verlet, with a varying time step. The slab was relaxed in r²SCAN, to forces of 0.02 eV/Å, and starts at rest, with no thermal or zero-point motion. The Ar arrives as a neutral atom with 25 eV far from the surface, and stands for an ion that has been neutralised on its way in. The atoms at the slab's back are on weak springs, with friction and a mass of at least 16 daltons, so that they take up the shock as a deep solid would. Atoms over 6.4 Å to the side of the first contact have a weaker friction, which takes up what would have spread sideways, unless the projectile has touched them or they're off their sites. Spin-polarised states are tried as atoms come loose. They're also tried every 70 steps while a bond is broken. If a trial's state is lower, and the atom or group that gains the moment is loose, that gets the difference back as motion, having been pulled back by too high a state. Otherwise the difference is lost. Whatever comes clear of the slab is taken out of the cell, and its energy is corrected for the rest of its way by calculating it and the slab apart. The run ends 60 fs after the last atom had 1 eV or was on its way out, or at a limit of time or steps. It goes on for up to 510 fs after the hardest collision while a halogen, or a projectile heavier than He, is driven in and most of the energy is potential, since it may then rebound. This one first stopped at 228 fs, and was continued in case a displaced atom had been slow only at its turning point. If a bond has changed, an atom other than H is over 2 Å from its place, or the slab has gained or lost an atom, it's then relaxed with its back held, which is a sudden quench.", "surface": "The slab was cut from the bulk crystal, with 7 atomic layers and an H-capped back. The lowest 2 layers and their H are held. The p(2×2) buckling stands in for the real face's closely related c(4×2). For this impact it was repeated sideways, to 2 times the area. The cell is Ge₁₁₂H₃₂, over 256 Å², and 9.7 Å thick. Here only 64 atoms count as its back, and the rest are free.", "known_errors": "This is one trajectory, and no yield or mean. The first collision changes smoothly with the aim and the energy, but what leaves and what damage stays can change wholly with a shift of a few tenths of an Å, as a real surface's vibrations would bring. The surface is undamaged, where one under a plasma is soon disordered. The electrons stay in their ground state, so an ion's neutralisation energy and any heating of the electrons are left out. Along the part of its path that lies no more than 1 Å outside the slab, Lindhard and Scharff's formula puts the projectile's loss to them at 2.5 eV (10% of its energy), which is only a rough guide for so slow an atom. The usual cells' sizes and frictions were tested with the learned potential NEP89 and a ZBL repulsion, on 780 impacts of Ar at 25 to 75 eV on 13 surfaces, against cells of about 800 to 1,500 atoms, which for the amorphous ones were wider but no deeper. The projectile's fate was the same in 97%, and the energy that it kept differed by a mean 0.4% of the impact's. Where either cell lost an atom off its top, both lost as many in about 70%. The counts of broken bonds differed by 28% of their mean. This sort of impact hasn't been checked against measurements.", "depths": "Depths count down from the host's top, which is the highest atom of its own elements in the slab at rest, outside any loose molecule, and are negative above that. Bonds are judged by distance.", "first_atoms_near_the_line_of_flight_in_r²SCAN": [{"atom": "Ge", "depth_Å": 2.95, "off_the_line_by_Å": 0.78, "bonded_to": "4 Ge", "its_shortest_bond_Å": 2.48}, {"atom": "Ge", "depth_Å": 4.41, "off_the_line_by_Å": 1.28, "bonded_to": "4 Ge", "its_shortest_bond_Å": 2.47}, {"atom": "Ge", "depth_Å": 7.32, "off_the_line_by_Å": 1.89, "bonded_to": "4 Ge", "its_shortest_bond_Å": 2.44}, {"atom": "Ge", "depth_Å": 8.74, "off_the_line_by_Å": 0.78, "bonded_to": "2 Ge and 2 H", "its_shortest_bond_Å": 1.52, "Bader_charge_e": 0.56}], "outcome_in_r²SCAN": "The Ar is reflected, and keeps 6.47 eV (25.9% of its energy). Nothing else leaves within 552 fs. Once relaxed, atoms of the slab that have moved by over 1 Å: 1 Ge (it began 2.9 Å beneath the host's top). The furthest move is 1.66 Å. Bonds between its remaining atoms that are broken: 2 Ge–Ge. New ones: 3 Ge–Ge (2.54 to 2.71 Å).", "the_trajectory_in_r²SCAN": {"fs": 552, "steps": 214, "the_projectile's_greatest_depth_Å": 2.18, "its_closest_approaches_Å": {"Ge": 1.67}, "falls_to_a_lower_electronic_state": ["0.02 eV at 134 fs"], "what_came_clear": [{"what": "Ar", "through": "the top", "clear_after_fs": 168, "kinetic_energy_far_away_eV": 6.47, "degrees_from_the_normal": 24, "turned_by_degrees": 156, "cost_of_the_rest_of_its_way_when_taken_out_eV": 0.02}], "greatest_kinetic_energy_of_one_of_the_slab's_atoms_eV": {"Ge": {"in_the_trajectory": 6.11, "from_a_head-on_collision_of_two_free_atoms": 22.89}}, "where_the_energy_is_at_the_end_eV": {"the_motion_of_all_that_left": 6.47, "the_motion_of_all_that_stayed": 3.15, "potential_energy": 8.83, "taken_up_by_friction": 6.66, "lost_in_changes_of_electronic_state": 0.02, "lost_by_the_total's_error": -0.14}, "some_steps": {"columns": ["fs", "the projectile's depth, Å", "its kinetic energy, eV", "its nearest atom, Å", "the slab's kinetic energy, eV", "the potential energy, eV"], "rows": [[1.2, -2.27, 25.03, "Ge 3.88", 0.0, -0.03], [7.1, -1.62, 25.01, "Ge 3.54", 0.0, -0.01], [13.0, -0.97, 24.87, "Ge 3.28", 0.0, 0.15], [19.0, -0.32, 24.29, "Ge 2.80", 0.0, 0.73], [25.0, 0.33, 22.52, "Ge 2.41", 0.03, 2.48], [31.5, 0.97, 18.28, "Ge 2.14", 0.2, 6.55], [39.1, 1.59, 10.5, "Ge 1.70", 1.75, 12.82], [40.9, 1.7, 8.89, "Ge 1.67", 2.78, 13.43], [58.5, 2.16, 9.21, "Ge 2.21", 6.25, 9.54], [102.2, 0.85, 5.64, "Ge 2.95", 9.11, 10.28], [138.3, -0.93, 6.4, "Ge 3.17", 6.04, 12.35], [161.5, -2.12, 6.5, "Ge 4.00", 4.24, 13.72], [204.5, null, null, null, 3.47, 13.78], [540.5, null, null, null, 3.6, 8.51]]}}, "the_hardest_collision": {"about": "The step with the greatest force on the projectile, before anything had left. Its potential energy counts from the slab at rest and the projectile far away, and is a single point in each method on r²SCAN's structures. ", "fs": 40.9, "depth_Å": 1.7, "nearest_atom": "Ge", "distance_Å": 1.67, "r²SCAN_force_eV_per_Å": 30.0, "the_projectile's_kinetic_energy_eV": 8.89, "potential_energy_eV": {"r²SCAN": 13.42, "r²SCAN+rVV10": 13.2, "PBEsol": 12.46, "RPBE": 13.97}, "the_methods'_spread": "1.51 eV, which is 6% of the impact's energy"}, "afterwards": {"about": "The slab was relaxed in r²SCAN to forces of 0.07 eV/Å, which can leave a few tenths of an eV of strain. The lasting energy is that of this slab, and of each atom or group that was taken out, relaxed and at rest, over the untouched slab's and the free projectile's. The other methods' are single points on r²SCAN's structures. One k-point couples the damage to its periodic images, so each method's value includes +0.98 eV, by which a shifted 2×2 mesh changes r²SCAN's on the same structures.", "methods_on_its_sign": "they agree", "starting_places_with_no_like_atom_within_1_Å": "1 Ge", "the_furthest_moves_of_over_1_Å": ["Ge from 4.96 5.32 -2.95 to 3.84 4.28 -2.29"]}, "starting_structure": {"about": "36 atoms at and beneath the first contact, relaxed in r²SCAN. All places are in Cartesian Å, with x and y from the aim, and z from the host's top. The line of flight crosses x = y = 0 at z = 2.00.", "cell": [[11.313, 11.313, 0.0], [-11.313, 11.313, 0.0], [0.0, 0.0, 23.7]], "r²SCAN_gap_on_these_k-points_eV": 0.29, "atoms": ["Ge 5.40 2.05 0.00", "Ge -1.13 2.94 -0.01", "Ge -0.26 -3.61 0.00", "Ge 4.53 -2.72 0.00", "Ge 2.82 -1.03 -0.83", "Ge -4.21 0.36 -0.83", "Ge -2.83 4.62 -0.84", "Ge 1.44 -5.29 -0.83", "Ge 0.69 -1.91 -1.61", "Ge -2.08 1.23 -1.61", "Ge 3.70 1.10 -1.61", "Ge 0.57 3.88 -1.62", "Ge -1.96 -4.55 -1.61", "Ge -5.09 -1.77 -1.62", "Ge 3.58 -4.42 -1.61", "Ge -0.70 -0.34 -2.95", "Ge -3.53 -3.17 -2.95", "Ge 2.13 2.49 -2.95", "Ge 2.12 -3.17 -3.21", "Ge -3.53 2.48 -3.21", "Ge 4.95 -0.34 -3.21", "Ge -0.70 5.32 -3.21", "Ge -0.70 -6.00 -3.21", "Ge 0.74 1.05 -4.41", "Ge -2.14 -1.73 -4.41", "Ge 3.52 3.93 -4.41", "Ge 3.57 -1.78 -4.59", "Ge -2.09 3.87 -4.59", "Ge 0.69 -4.56 -4.60", "Ge -4.97 1.10 -4.60", "Ge 2.12 -0.33 -5.92", "Ge -0.66 2.44 -5.92", "Ge -0.74 -3.12 -5.92", "Ge -3.52 -0.35 -5.92", "Ge 0.72 -1.75 -7.32", "Ge -2.11 1.07 -7.32"]}, "run_times": ["r²SCAN relaxation in VASP (144 atoms): 1,905 s on 32 vCPUs (AMD EPYC).", "single points of a free atom or molecule in VASP, in several spin states (r²SCAN) (1 atoms): 32 s on 16 vCPUs (AMD EPYC).", "a leg of a r²SCAN trajectory in VASP, 6 runs (145 atoms): 4,794 to 8,513 s each on 32 vCPUs (AMD EPYC, Intel Xeon).", "r²SCAN relaxation in VASP, after an impact, 2 runs (144 atoms): 3,014 to 5,331 s each on 32 vCPUs (AMD EPYC, Intel Xeon).", "single points in VASP (r²SCAN, r²SCAN+rVV10, PBEsol, RPBE), 3 runs (144 to 145 atoms): 674 to 869 s each on 32 vCPUs (AMD EPYC, Intel Xeon).", "single points of a free atom or molecule in VASP, in several spin states (r²SCAN, r²SCAN+rVV10, PBEsol, RPBE) (1 atoms): 54 s on 16 vCPUs (AMD EPYC).", "single point in VASP (r²SCAN), 2 runs (144 atoms): 1,390 to 2,050 s each on 32 vCPUs (AMD EPYC).", "r²SCAN single point in VASP, with Bader's charges by critic2 (144 atoms): 374 s on 32 vCPUs (Intel Xeon)."]}